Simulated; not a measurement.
{"material": "Pnma YF₃(101) on C2/c BiO₂(111)", "family": "junctions of semiconductors and insulators", "design": {"substrate": "BiO2", "film": "YF3", "fit": 1}, "method": "One abrupt interface between two stoichiometric slabs in vacuum, at 0 K, with the film strained to the substrate. Indices are on the axes of each space group's standard setting. Each crystal was relaxed beforehand in r²SCAN+rVV10 in VASP. The learned potential PET-MAD ranked its faces and endings, and with D3 chose the arrangement, and but for magnetic metals and some other magnets set the film's thinning and inner displacements and each slab's far face, which DFT holds as they are. r²SCAN+rVV10 in our DFT code (PAW, 480 eV, dipole correction) relaxed up to 6 Å on each side of the interface, and the same atoms of each slab alone, for up to three pairs of endings. The values are those of the pair with the highest work of separation less the cost of its two cuts, which is the potential's less what the bare slabs gain in DFT. Band edges are those of the unstrained bulk crystals in HSE06, plus any spin–orbit shift from r²SCAN in VASP, lined up by the atoms' potentials in each slab's middle, and followed to the interface along any field there.", "check_against_measurements": {"summary": "The valence offsets were compared with published measurements on 103 pairs, whatever face was measured, and the conduction offsets on 40, many of them derived from measured gaps. They were 0.91 and 0.93 eV off (root mean square). Half of the valence offsets were within 0.38 eV, but 19 missed by over 1 eV, and the worst by 3.9 eV. Sorted afterwards, those with a face that is said to be made neutral by a partly filled plane, or with a warning of a field, did no better than predicting no change, and those with a gap of over 6 eV were about 1.2 eV off. The work and the dipole are unchecked. About a fifth of the library was added after this comparison: most of its magnets, ordered alloys and semimetals, every crystal of over 24 atoms, and those with Pr, Nd or a noble gas.", "properties": {"valence offset": {"bar": "missed, with a mean error in a change of 0.92 eV, against a bar of 0.35 and 1.76 for predicting no change", "least_change_taken_as_resolved": "0.95 eV"}, "conduction offset": {"bar": "missed, with a mean error in a change of 0.70 eV, against a bar of 0.35 and 1.42 for predicting no change", "least_change_taken_as_resolved": "0.95 eV"}}}, "known_limit": "Our DFT code often warns that a k-mesh, which is shifted off Γ, lacks the crystal's symmetry. For 107 bulk crystals with that warning, the HSE06 gaps were within 0.1 eV of VASP's. Its effect on the slabs is untested.", "warnings": ["Nothing tests how far the two crystals would react in time, or whether this interface could be grown. Other faces, endings or oxygen contents can give very different values."], "caution": "Some of these results are doubtful; see the notes after them.", "substrate": {"formula": "BiO2", "space_group": "C2/c", "lattice_lengths_A": [12.357, 5.165, 5.562], "face": "(111)", "cells_in_the_ending": 1, "outer_planes_before_relaxing": "O₂, O at 0.5 Å, Bi₄O₂ at 1.3 Å, O at 2.1 Å", "on_the_relaxed_bare_face": "each element's outermost atom lies at a depth of 0.0 Å for O and 1.1 Å for Bi", "hse06_gap_eV": 2.31, "r2scan_rvv10_gap_without_spin_orbit_coupling_eV": 1.63, "spin_orbit_coupling_included": true, "bare_ionisation_energy_eV": 8.35, "bare_electron_affinity_eV": 6.04}, "film": {"formula": "YF3", "space_group": "Pnma", "lattice_lengths_A": [6.37, 6.835, 4.34], "face": "(101)", "cells_in_the_ending": 1, "outer_planes_before_relaxing": "F, F at 0.6 Å, F₂ at 1.0 Å, Y at 1.3 Å (the cut goes through a plane of F₂, and leaves it partly filled, with F)", "on_the_relaxed_bare_face": "each element's outermost atom lies at a depth of 0.0 Å for F and 1.3 Å for Y", "note": "The lattice lengths are the unstrained crystal's, and the bare levels the strained film's.", "hse06_gap_eV": 10.31, "r2scan_rvv10_gap_without_spin_orbit_coupling_eV": 8.72, "spin_orbit_coupling_included": true, "bare_ionisation_energy_eV": 10.97, "bare_electron_affinity_eV": 0.66}, "fit": "1 cell of YF₃(101) on 1 of BiO₂(111), with [010] along [1-10], in 50.8 Å² and 168 atoms; the film is strained by +0.6% and −4.2% in the plane and +1.8% along its normal", "values": {"valence_offset_eV": -2.71, "conduction_offset_eV": 5.29, "work_of_separation_J_per_m2": 0.89, "shortest_distance_across_A": 2.2, "interface_dipole_eV": -0.08, "alignment": "straddling (type I), with the lower conduction edge in BiO₂ and the higher valence edge in BiO₂"}, "standard_errors": {}, "definitions": {"valence_offset_eV": "The film's valence edge less the substrate's.", "conduction_offset_eV": "The film's conduction edge less the substrate's.", "work_of_separation_J_per_m2": "The energy to part the interface into two relaxed slabs, with the film still strained.", "shortest_distance_across_A": "The shortest distance between an atom of the substrate and one of the film.", "interface_dipole_eV": "How far joining raises the film's levels against the substrate's, from where a common vacuum level puts them."}, "search": ["the learned potential PET-MAD, with D3's dispersion, relaxed 32 placings, and has a work of separation of 0.89 J/m² for this one", "BiO₂ ends, before relaxing and in one cell of its face, in O₂, O at 0.5 Å, Bi₄O₂ at 1.3 Å, O at 2.1 Å", "YF₃ ends, before relaxing and in one cell of its face, in F, F at 0.6 Å, F₂ at 1.0 Å, Y at 1.3 Å (the cut goes through a plane of F₂, and leaves it partly filled, with F)"], "other_endings": [], "bonding": "shortest distance across 2.20 Å (Y–O, the film's atom first); contacts within 1.17 times their covalent radii and 0.7 Å of both atoms' shortest: Y–O 2.0 per nm² at 2.20 Å, F–Bi 2.0 per nm² at 2.28 Å", "structure": {"cell_A": [[6.696, 0.0, 0.0], [-0.362, 7.582, 0.0], [0.0, 0.0, 56.0]], "symbols": "O O O Bi O Bi Bi O Bi O O O O O O Bi O Bi Bi O Bi O O O O O O Bi O Bi Bi O Bi O O O O O O Bi O Bi Bi O Bi O O O O O O Bi O Bi Bi O Bi O O O O O O Bi O Bi Bi O Bi O O O F F F F Y Y F F F F Y Y F F F F F F F F Y Y F F F F Y Y F F F F F F F F Y Y F F F F Y Y F F F F F F F F Y Y F F F F Y Y F F F F F F F F Y Y F F F F Y Y F F F F F F F F Y Y F F F F Y Y F F F F", "substrate_atoms": 72, "positions_from_the_learned_potential_A": [[4.37, 3.75, 7.19], [0.99, 4.73, 6.99], [0.34, 1.89, 7.44], [2.56, 5.42, 8.28], [1.5, 7.32, 8.02], [6.23, 3.76, 8.07], [6.55, 0.06, 8.34], [4.57, 0.09, 7.78], [3.26, 1.81, 8.19], [5.79, 5.64, 9.05], [5.11, 2.53, 9.37], [1.48, 3.65, 9.42], [0.04, 0.52, 10.33], [3.19, 1.21, 10.33], [2.0, 5.99, 10.66], [5.0, 2.18, 11.49], [3.67, 3.93, 11.43], [1.81, 0.25, 11.54], [1.6, 4.03, 11.51], [6.22, 4.14, 11.55], [4.91, 5.88, 11.56], [1.18, 2.1, 12.32], [0.02, 6.81, 12.65], [3.51, 0.03, 12.8], [1.73, 4.62, 13.55], [4.85, 5.41, 13.69], [4.06, 2.55, 14.03], [-0.03, 6.34, 14.79], [5.69, 0.49, 14.79], [3.43, 4.4, 14.83], [3.62, 0.61, 14.83], [1.54, 0.73, 14.87], [0.2, 2.46, 14.88], [2.81, 6.25, 15.63], [2.02, 3.39, 15.97], [5.14, 4.18, 16.12], [3.72, 1.19, 16.86], [0.15, 1.99, 17.01], [5.69, 6.71, 17.35], [1.96, 2.92, 18.1], [0.63, 4.65, 18.1], [5.43, 0.98, 18.15], [5.25, 4.77, 18.15], [3.17, 4.89, 18.19], [1.83, 6.62, 18.19], [4.8, 2.83, 18.95], [3.64, 7.55, 19.28], [0.43, 0.76, 19.43], [5.35, 5.35, 20.18], [1.78, 6.15, 20.32], [0.99, 3.28, 20.66], [3.59, 7.08, 21.4], [2.63, 1.22, 21.43], [0.36, 5.13, 21.45], [0.56, 1.35, 21.46], [5.18, 1.45, 21.54], [3.83, 3.19, 21.51], [-0.22, 6.98, 22.29], [5.63, 4.16, 22.61], [2.07, 4.89, 22.72], [0.68, 1.82, 23.52], [3.7, 2.8, 23.62], [2.62, 7.37, 24.09], [5.55, 3.61, 24.75], [4.29, 5.35, 24.96], [2.42, 1.7, 24.89], [2.24, 5.38, 24.72], [0.19, 5.65, 24.9], [5.77, 7.46, 24.71], [1.72, 3.57, 25.63], [0.96, 0.76, 26.02], [4.2, 1.77, 25.95], [1.3, 6.81, 49.01], [1.45, 3.16, 48.51], [6.2, 1.33, 48.2], [3.6, 1.58, 48.33], [1.44, 5.13, 47.64], [1.6, 1.09, 47.61], [6.0, 4.5, 47.43], [3.58, 4.51, 47.41], [0.07, 6.81, 46.79], [2.76, 6.87, 46.91], [4.92, 2.52, 46.87], [4.74, 6.07, 46.2], [0.35, 2.39, 46.05], [2.83, 2.33, 46.04], [5.04, 0.67, 45.6], [1.47, 4.75, 45.41], [4.82, 4.06, 45.06], [1.64, 0.48, 44.68], [5.95, 6.35, 44.34], [3.45, 6.4, 44.4], [1.58, 2.62, 44.14], [1.38, 6.16, 43.58], [6.18, 2.05, 43.57], [3.68, 2.03, 43.56], [0.23, 4.31, 43.16], [2.75, 4.34, 43.16], [5.04, 0.21, 43.09], [4.85, 3.71, 42.63], [0.09, 7.56, 42.32], [2.6, 7.54, 42.3], [4.78, 5.87, 41.92], [1.58, 2.3, 41.75], [4.95, 1.66, 41.3], [1.4, 5.67, 41.13], [6.08, 3.99, 40.73], [3.57, 4.0, 40.75], [1.69, 0.24, 40.42], [1.5, 3.75, 39.96], [5.94, 7.23, 39.89], [3.43, 7.2, 39.89], [0.35, 1.91, 39.51], [2.86, 1.94, 39.51], [4.79, 5.39, 39.44], [4.96, 1.31, 38.98], [0.21, 5.16, 38.67], [2.72, 5.13, 38.65], [4.89, 3.47, 38.27], [1.34, 7.47, 38.1], [4.71, 6.84, 37.65], [1.51, 3.27, 37.48], [6.2, 1.58, 37.08], [3.69, 1.6, 37.1], [1.44, 5.42, 36.77], [1.61, 1.35, 36.31], [6.06, 4.82, 36.24], [3.54, 4.8, 36.24], [0.1, 7.09, 35.85], [2.62, 7.12, 35.86], [4.91, 2.98, 35.79], [4.72, 6.49, 35.33], [0.32, 2.75, 35.02], [2.83, 2.73, 35.0], [5.01, 1.06, 34.62], [1.45, 5.07, 34.45], [4.82, 4.44, 34.0], [1.63, 0.86, 33.83], [5.95, 6.76, 33.43], [3.44, 6.78, 33.45], [1.56, 3.02, 33.12], [1.37, 6.52, 32.63], [6.17, 2.42, 32.59], [3.65, 2.38, 32.6], [0.21, 4.68, 32.22], [2.73, 4.71, 32.21], [5.03, 0.58, 32.13], [4.83, 4.07, 31.64], [0.47, 0.39, 31.42], [2.96, 0.34, 31.33], [4.76, 6.24, 30.99], [1.58, 2.68, 30.73], [4.88, 2.04, 30.36], [1.39, 6.08, 30.19], [6.1, 4.34, 29.8], [3.55, 4.39, 29.76], [1.64, 0.7, 29.5], [1.5, 4.22, 28.85], [6.25, 0.08, 29.1], [3.28, 7.54, 28.8], [0.37, 2.31, 28.4], [2.82, 2.31, 28.4], [4.84, 5.73, 28.45], [4.93, 1.67, 28.0], [0.27, 5.65, 27.78], [2.85, 5.33, 27.46], [5.14, 3.81, 27.39], [4.96, 7.25, 26.85]], "relaxed_positions_A": [[4.37, 3.75, 7.19], [0.99, 4.73, 6.99], [0.34, 1.89, 7.44], [2.56, 5.42, 8.28], [1.5, 7.32, 8.02], [6.23, 3.76, 8.07], [6.55, 0.06, 8.34], [4.57, 0.09, 7.78], [3.26, 1.81, 8.19], [5.79, 5.64, 9.05], [5.11, 2.53, 9.37], [1.48, 3.65, 9.42], [0.04, 0.52, 10.33], [3.19, 1.21, 10.33], [2.0, 5.99, 10.66], [5.0, 2.18, 11.49], [3.67, 3.93, 11.43], [1.81, 0.25, 11.54], [1.6, 4.03, 11.51], [6.22, 4.14, 11.55], [4.91, 5.88, 11.56], [1.18, 2.1, 12.32], [0.02, 6.81, 12.65], [3.51, 0.03, 12.8], [1.73, 4.62, 13.55], [4.85, 5.41, 13.69], [4.06, 2.55, 14.03], [-0.03, 6.34, 14.79], [5.69, 0.49, 14.79], [3.43, 4.4, 14.83], [3.62, 0.61, 14.83], [1.54, 0.73, 14.87], [0.2, 2.46, 14.88], [2.81, 6.25, 15.63], [2.02, 3.39, 15.97], [5.14, 4.18, 16.12], [3.72, 1.19, 16.86], [0.15, 1.99, 17.01], [5.69, 6.71, 17.35], [1.96, 2.92, 18.1], [0.63, 4.65, 18.1], [5.43, 0.98, 18.15], [5.25, 4.77, 18.15], [3.17, 4.89, 18.19], [1.83, 6.62, 18.19], [4.8, 2.83, 18.95], [3.64, 7.55, 19.28], [0.43, 0.76, 19.43], [5.35, 5.35, 20.18], [1.78, 6.15, 20.32], [0.99, 3.28, 20.66], [3.58, 7.08, 21.41], [2.62, 1.22, 21.41], [0.36, 5.13, 21.46], [0.55, 1.35, 21.46], [5.17, 1.46, 21.53], [3.83, 3.19, 21.51], [-0.25, 6.99, 22.26], [5.64, 4.14, 22.6], [2.06, 4.93, 22.73], [0.67, 1.8, 23.52], [3.69, 2.79, 23.61], [2.62, 7.4, 24.1], [5.52, 3.63, 24.76], [4.26, 5.36, 24.92], [2.41, 1.71, 24.9], [2.22, 5.42, 24.74], [0.17, 5.68, 24.88], [5.76, 7.5, 24.72], [1.69, 3.59, 25.6], [0.96, 0.77, 26.03], [4.19, 1.82, 25.93], [1.28, 6.84, 48.96], [1.43, 3.19, 48.47], [6.18, 1.35, 48.16], [3.58, 1.6, 48.29], [1.42, 5.15, 47.59], [1.58, 1.11, 47.57], [5.98, 4.53, 47.39], [3.56, 4.54, 47.36], [0.05, 6.83, 46.74], [2.74, 6.9, 46.86], [4.9, 2.55, 46.83], [4.72, 6.09, 46.16], [0.33, 2.42, 46.01], [2.81, 2.35, 46.0], [5.02, 0.7, 45.55], [1.45, 4.77, 45.37], [4.8, 4.09, 45.01], [1.62, 0.51, 44.64], [5.93, 6.37, 44.3], [3.43, 6.42, 44.35], [1.56, 2.64, 44.1], [1.36, 6.18, 43.53], [6.16, 2.08, 43.52], [3.66, 2.05, 43.52], [0.21, 4.34, 43.11], [2.73, 4.36, 43.12], [5.02, 0.23, 43.05], [4.83, 3.74, 42.59], [0.07, 7.58, 42.28], [2.58, 7.56, 42.26], [4.76, 5.89, 41.88], [1.56, 2.32, 41.71], [4.93, 1.69, 41.26], [1.38, 5.7, 41.09], [6.06, 4.01, 40.69], [3.55, 4.03, 40.71], [1.67, 0.27, 40.38], [1.48, 3.77, 39.91], [5.92, 7.25, 39.85], [3.41, 7.22, 39.84], [0.33, 1.93, 39.46], [2.84, 1.96, 39.47], [4.77, 5.41, 39.4], [4.94, 1.33, 38.94], [0.19, 5.18, 38.63], [2.7, 5.16, 38.61], [4.87, 3.49, 38.23], [1.32, 7.5, 38.06], [4.69, 6.87, 37.61], [1.49, 3.29, 37.44], [6.18, 1.61, 37.04], [3.67, 1.62, 37.06], [1.42, 5.45, 36.73], [1.59, 1.37, 36.26], [6.04, 4.85, 36.2], [3.52, 4.82, 36.19], [0.08, 7.11, 35.81], [2.6, 7.14, 35.82], [4.89, 3.01, 35.75], [4.7, 6.51, 35.28], [0.3, 2.78, 34.98], [2.81, 2.75, 34.96], [4.99, 1.09, 34.58], [1.43, 5.09, 34.41], [4.8, 4.46, 33.96], [1.61, 0.89, 33.79], [5.93, 6.78, 33.39], [3.42, 6.8, 33.41], [1.54, 3.04, 33.07], [1.35, 6.54, 32.61], [6.15, 2.45, 32.55], [3.63, 2.41, 32.55], [0.19, 4.71, 32.18], [2.71, 4.73, 32.17], [5.0, 0.6, 32.11], [4.81, 4.1, 31.63], [0.44, 0.41, 31.38], [2.94, 0.36, 31.29], [4.73, 6.26, 30.94], [1.55, 2.7, 30.68], [4.86, 2.06, 30.32], [1.37, 6.11, 30.15], [6.08, 4.36, 29.77], [3.52, 4.4, 29.73], [1.62, 0.73, 29.49], [1.47, 4.25, 28.84], [6.23, 0.11, 29.06], [3.25, 7.57, 28.76], [0.34, 2.34, 28.35], [2.78, 2.34, 28.36], [4.81, 5.76, 28.46], [4.91, 1.71, 28.01], [0.22, 5.66, 27.75], [2.82, 5.36, 27.43], [5.08, 3.84, 27.38], [4.92, 7.26, 26.82]], "largest_force_eV_per_A": 0.041}, "notes_on_the_results": {"warnings": ["YF₃'s bare levels, and so the dipole, are those of its partly filled plane, and may be far from a real surface's. So may the line-up, where the crystals hardly bond."]}, "run_times": ["structure search with the learned potential PET-MAD and D3 (168 atoms): 621 s on 16 vCPUs (AMD EPYC).", "r²SCAN+rVV10 potentials and edges of a bulk crystal in our DFT code, 2 runs (12 to 16 atoms): 5 to 20 s each on 16 vCPUs (AMD EPYC).", "HSE06 band edges of a bulk crystal in our DFT code, 2 runs (12 to 16 atoms): 9 to 13 s each on 16 vCPUs (AMD EPYC, Intel Xeon).", "r²SCAN+rVV10 relaxation of a slab in our DFT code, 3 runs (72 to 168 atoms): 75 to 698 s each on 16 vCPUs (AMD EPYC, Intel Xeon).", "r²SCAN+rVV10 single point of a slab in our DFT code, 3 runs (72 to 168 atoms): 63 to 200 s each on 16 vCPUs (AMD EPYC, Intel Xeon)."]}